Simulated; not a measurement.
{"formula": "In4SnSe7", "space_group": "Pc", "property": "Bader charges", "method": {"name": "r²SCAN+rVV10, with Bader's analysis of the density", "program": "our DFT code", "known_error": "In our tests on over 100 crystals, our DFT code's and VASP's mean charges of an element differed by 0.01 e in the median, and by about 0.3 e at most, in perchlorates, where our DFT code's match a calculation with all the electrons."}, "notes": ["A Bader charge is not an oxidation state: in a salt it's usually smaller, and in an alloy it also counts how the atoms share the space.", "Our own script averages the atoms' charges, and gives any maximum of the density on a bond between two like atoms of a non-metal or metalloid to those atoms.", "The values leave out spin–orbit coupling.", "The remaining notes are on the crystal's structure and ground state.", "The gap in r²SCAN+rVV10 is typically 20 to 30% too narrow, by our tests."], "values": {"mean_charges_e": {"In": 1.11, "Sn": 0.92, "Se": -0.77}, "mean_basin_volumes_Å3": {"In": 20.8, "Sn": 33.5, "Se": 35.7}}, "structure": {"cell": {"a": 8.013, "b": 7.093, "c": 13.794, "beta": 108.32}, "sites": [["In", "2a", 0, 0.0679, 0], ["In", "2a", 0.2579, 0.4186, 0.5131], ["In", "2a", 0.3891, 0.2565, 0.2511], ["In", "2a", 0.5117, 0.0804, 0.0055], ["Sn", "2a", 0.8663, 0.3442, 0.2062], ["Se", "2a", 0.1003, 0.0585, 0.2008], ["Se", "2a", 0.2118, 0.2504, 0.9211], ["Se", "2a", 0.383, 0.3975, 0.7055], ["Se", "2a", 0.5107, 0.2695, 0.4518], ["Se", "2a", 0.63, 0.0584, 0.205], ["Se", "2a", 0.738, 0.2944, 0.9653], ["Se", "2a", 0.9533, 0.2703, 0.4289]], "relaxed_in": "r²SCAN+rVV10", "starting_structure": "a guess, made by putting other elements into another crystal's structure, and relaxing or resizing it with learned potentials"}, "ground_state": {"method": "r²SCAN+rVV10", "program": "our DFT code", "energy_above_hull_meV_per_atom": 22, "magnetic_order": "none"}, "run_times": {"this_property": ["Our DFT code, r²SCAN+rVV10 single point with Bader charges (24 atoms, 60 k-points): 50 s on 16 vCPUs (AMD EPYC)."]}}